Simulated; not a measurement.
{"formula": "Y2MgNi9", "space_group": "R3m", "property": "magnetic ground state among collinear orders", "method": {"name": "r²SCAN", "program": "dft", "known_error": "On metals of V to Ni other than oxides and halides in our tests, it told rightly whether a magnet has a net moment or is an antiferromagnet in 82 of 96, made strong magnets' net moments 14% too large on average, and gave moments to 13 of 22 that have no magnetic order. Its competing phases and elements may have used any of our builds. Put on one zero, their energies agreed within 0.13 meV per atom in nine of ten, but about one magnetic run in fifty ended in another state."}, "notes": ["The moments are spins alone, and a site's is that within a sphere whose radius is about 0.4 of its atom's shortest bond.", "A label such as Y1 counts that element's sites, in the structure's order.", "Moments that are too large can reverse the polarisation's sign, as they do in iron.", "In our tests r²SCAN made most magnetic metals' net moments too large, a few by over half. A weak moment can be several times too large, and even a large one may not be real."], "caution": "Some of these results are doubtful; see the notes after them.", "structure": {"cell": {"a": 4.871, "c": 23.786}, "sites": [["Y", "3a", 0, 0, 0], ["Y", "3a", 0, 0, 0.1478], ["Mg", "3a", 0, 0, 0.2824], ["Ni", "3a", 0, 0, 0.4757], ["Ni", "3a", 0, 0, 0.6422], ["Ni", "3a", 0, 0, 0.8092], ["Ni", "9b", 0.1656, 0.8344, 0.394], ["Ni", "9b", 0.1667, 0.8333, 0.5591]], "relaxed_in": "r²SCAN", "starting_structure": "a guess, made by putting other elements into another crystal's structure, and relaxing or resizing it with learned potentials"}, "values": {"magnetic_order": "ferromagnetic", "kind_of_order_is_decided_in_this_method": true, "net_moment_μB_per_formula_unit": 2.56, "magnetisation_T": 0.18, "site_moments_μB": {"Y1": -0.07, "Y2": -0.06, "Ni1": 0.4, "Ni2": 0.22, "Ni3": 0.39, "Ni4": 0.37, "Ni5": 0.37}, "spin_polarisation_at_fermi_level_percent": -46, "list_of_orders": [{"order": "parallel spins", "energy_meV_per_magnetic_atom": 0}, {"order": "spins opposed in all of the Ni4–Ni5 pairs at 4.24 Å (0.4 μB on only 8/9 of the Ni)", "energy_meV_per_magnetic_atom": 4.4}, {"order": "no moments", "energy_meV_per_magnetic_atom": 16.9}]}, "ground_state": {"method": "r²SCAN", "program": "dft", "energy_above_hull_meV_per_atom": 4}, "notes_on_the_results": {"notes": ["By their coarse meshes of k-points, the list's energies can be several meV off.", "The polarisation is averaged over about 0.1 eV, and is negative since it favours the minority spin.", "DFT often gives a metal weak moments that the real one lacks, so this one's may not be real.", "This is the lowest state found from 11 collinear starts. The list's distances and energies, per Ni, are from rougher runs with fewer k-points, on the structure relaxed from parallel spins. With the full k-points, and relaxed only where that promised a gain, the best other state lies 4.3 meV per Ni higher."]}}